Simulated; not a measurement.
{"series": "Adsorption of Pt(MeCp)Me3 on hydroxylated crystalline oxides", "what_changes": "the oxide", "about": "These values are gathered from the members' own records, and the series may have further members that aren't given here. A pair of members is compared in the methods that have both. The methods disagree on it if two put it in opposite orders, each by more than any stated margin, and it's otherwise too close to tell if one is within that margin. Signs are counted likewise. A percentage is null where the mean size is within the margin. Agreement between methods doesn't show that they're right.", "quantities": [{"quantity": "adsorption energy, in eV", "methods_and_checks": ["Plane-wave PAW DFT, with one adsorbate in a periodic slab's cell. A learned potential proposed the poses, r²SCAN+rVV10 relaxed the best, and the other functionals took its lowest structure, which they relaxed again on metals and left as it was elsewhere, so another form may be lower in them. Each value is for the lowest structure found in which the adsorbate stays whole, counted from the clean slab and the free adsorbate, and is negative for binding. A member that reacted in every start, or in effect in its lowest structure, is missing. Reactions weren't searched for and no barrier was calculated, so a member with no remark on a lower product may be only metastable too. Members can also differ in their cell, as each one's coverage shows, and unlike surfaces in their slab's thickness and in how fully they're ended."], "members": [{"member": "hydroxylated α-Al₂O₃(0001), with 15.3 bridging OH per nm²", "note": "0.7 per nm²; no bond to the surface; its class is unchecked against measurements", "r²SCAN+rVV10": -0.77, "rev-vdW-DF2": -0.66, "RPBE-D3": -0.84, "HSE06-D3": -0.9, "ωB97M-V": -0.84}, {"member": "hydroxylated anatase TiO₂(001), with 4.7 terminal OH per nm²", "note": "0.8 per nm²; no bond to the surface; its class is unchecked against measurements", "r²SCAN+rVV10": -0.77, "rev-vdW-DF2": -0.65, "RPBE-D3": -0.83, "HSE06-D3": -0.92, "ωB97M-V": -0.8}, {"member": "hydroxylated wurtzite ZnO(0001), with 5.6 bridging OH per nm²", "note": "0.9 per nm²; Pt bonded to the surface's O at 2.17 Å, with 4 Pt–C bonds much stretched, with 4 Zn–O bonds of the slab opened; its class is unchecked against measurements; its own record has a doubt", "r²SCAN+rVV10": -1.52, "rev-vdW-DF2": -1.09, "RPBE-D3": -1.81, "HSE06-D3": -1.51, "ωB97M-V": -1.36}, {"member": "hydroxylated β-Ga₂O₃(010), with 5.8 terminal OH and 5.8 bridging OH per nm²", "note": "0.7 per nm²; no bond to the surface; counted from a metastable form of the clean slab; its class is unchecked against measurements", "r²SCAN+rVV10": -0.95, "rev-vdW-DF2": -0.74, "RPBE-D3": -0.84, "HSE06-D3": -0.96, "ωB97M-V": -0.99}, {"member": "hydroxylated bixbyite Y₂O₃(111), with 3.1 bridging OH per nm²", "note": "0.5 per nm²; C partly bonded to the surface's Y at 3.14 Å; its class is unchecked against measurements", "r²SCAN+rVV10": -0.97, "rev-vdW-DF2": -0.79, "RPBE-D3": -0.95, "HSE06-D3": -1.2, "ωB97M-V": -1.01}, {"member": "hydroxylated monoclinic ZrO₂(-111), with 4.5 bridging OH per nm²", "note": "0.8 per nm²; C bonded to the surface's Zr at 2.87 Å; its class is unchecked against measurements", "r²SCAN+rVV10": -0.93, "rev-vdW-DF2": -0.76, "RPBE-D3": -0.85, "HSE06-D3": -1.1, "ωB97M-V": -1.0}, {"member": "hydroxylated bixbyite In₂O₃(111), with 3.4 bridging OH per nm²", "note": "0.6 per nm²; no bond to the surface; its class is unchecked against measurements", "r²SCAN+rVV10": -1.01, "rev-vdW-DF2": -0.77, "RPBE-D3": -0.83, "HSE06-D3": -1.09, "ωB97M-V": -1.04}, {"member": "hydroxylated rutile SnO₂(110), with 4.7 terminal OH and 4.7 bridging OH per nm²", "note": "0.8 per nm²; no bond to the surface; its class is unchecked against measurements; its own record has a doubt", "r²SCAN+rVV10": -0.7, "rev-vdW-DF2": -0.56, "RPBE-D3": -0.64, "HSE06-D3": -0.75}, {"member": "hydroxylated hexagonal La₂O₃(0001), with 10.0 OH per nm²", "note": "0.8 per nm²; no bond to the surface; counted from a metastable form of the clean slab; its class is unchecked against measurements", "r²SCAN+rVV10": -0.83, "rev-vdW-DF2": -0.63, "RPBE-D3": -0.93, "HSE06-D3": -1.04, "ωB97M-V": -0.87}, {"member": "hydroxylated monoclinic HfO₂(-111), with 2.3 terminal OH and 2.3 bridging OH per nm²", "note": "0.8 per nm²; H partly bonded to the surface's Hf at 2.45 Å; its class is unchecked against measurements", "r²SCAN+rVV10": -1.03, "rev-vdW-DF2": -0.75, "RPBE-D3": -0.9, "HSE06-D3": -1.2, "ωB97M-V": -1.09}], "agreement": {"margin": 0.05, "all methods": {"on_each_member's_sign": {"agree": 10, "disagree": 0}, "on_each_pair's_order": {"agree": 21, "disagree": 3, "too_close_to_tell": 21}}, "rev-vdW-DF2 against r²SCAN+rVV10": {"on_each_member's_sign": {"agree": 10, "disagree": 0}, "on_each_pair's_order": {"agree": 32, "disagree": 0, "too_close_to_tell": 13}, "mean_difference": 0.208, "mean_absolute_difference_as_percent_of_the_mean_size": 21.9, "mean_absolute_difference_in_changes_between_members_as_percent_of_their_mean_size": 42.8}, "RPBE-D3 against r²SCAN+rVV10": {"on_each_member's_sign": {"agree": 10, "disagree": 0}, "on_each_pair's_order": {"agree": 24, "disagree": 3, "too_close_to_tell": 18}, "mean_difference": 0.006, "mean_absolute_difference_as_percent_of_the_mean_size": 11.6, "mean_absolute_difference_in_changes_between_members_as_percent_of_their_mean_size": 66.4}, "HSE06-D3 against r²SCAN+rVV10": {"on_each_member's_sign": {"agree": 10, "disagree": 0}, "on_each_pair's_order": {"agree": 34, "disagree": 1, "too_close_to_tell": 10}, "mean_difference": -0.119, "mean_absolute_difference_as_percent_of_the_mean_size": 12.8, "mean_absolute_difference_in_changes_between_members_as_percent_of_their_mean_size": 41.1}, "ωB97M-V against r²SCAN+rVV10": {"on_each_member's_sign": {"agree": 9, "disagree": 0}, "on_each_pair's_order": {"agree": 27, "disagree": 0, "too_close_to_tell": 9}, "mean_difference": -0.0244, "mean_absolute_difference_as_percent_of_the_mean_size": 6.2, "mean_absolute_difference_in_changes_between_members_as_percent_of_their_mean_size": 26.3}}}]}